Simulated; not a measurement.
{"series": "Tensile strength of the Σ5 (210)[001] symmetric tilt boundary of NiAl (CsCl type) with guests, at 2.7 atoms per nm²", "what_changes": "the guest", "about": "These values are gathered from the members' own records, and the series may have further members that aren't given here. A pair of members is compared in the methods that have both. The methods disagree on it if two put it in opposite orders, each by more than any stated margin, and it's otherwise too close to tell if one is within that margin. Signs are counted likewise. A percentage is null where the mean size is within the margin. Agreement between methods doesn't show that they're right.", "quantities": [{"quantity": "the ideal tensile strength, in GPa", "methods_and_checks": ["Plane-wave PAW DFT in VASP 6.6.1 (our patched build, which its runs name), at 0 K, without vibrations or spin–orbit coupling. A periodic bicrystal is stretched along its boundaries' normal, with its width held at the bulk's and no shear strain, and its atoms are relaxed at each step. The strength is the highest normal stress on that path. r²SCAN, PBEsol and RPBE each have a path of their own, on their own lattice and with their own random shaking. The cell is too small for a crack or a dislocation to start locally, so this is an ideal strength, far above a real one. In our tests, other shaking and a finer k-mesh changed 15 strengths of six boundaries by a median 2%, but one by over 10% (Cu with Bi), and moved Cu's stresses before the peak by up to 9% of its strength, and Al's by about 5%. Merely rerunning an Ir boundary that rearranges changed its strength by up to 12%. Doubling the cell's narrow side lowered the strength of Mo's Σ5 (310) by 11%, and made the Σ3 (111) of Mo and W give way sooner too, but didn't change that of NiAl's Σ5 (310). A second code, our DFT code, with the unstretched cell's height and shear relaxed, gave seven r²SCAN strengths from 5% lower to 0.5% higher. Guests' effects on this strength in compounds have no lab check."], "members": [{"member": "B as an interstitial", "r²SCAN": 19.0, "PBEsol": 20.2, "RPBE": 16.4}, {"member": "Zr in place of Al", "r²SCAN": 18.7, "PBEsol": 19.6, "RPBE": 16.3}, {"member": "Zr in place of Ni", "note": "In r²SCAN, PBEsol and RPBE, the boundary with Zr gave way in part before its highest stress, so that is a rearranged structure's, and may depend much on the steps and the shaking.", "r²SCAN": 14.5, "PBEsol": 14.9, "RPBE": 12.2}], "agreement": {"margin": 1.0, "all methods": {"on_each_member's_sign": {"agree": 3, "disagree": 0}, "on_each_pair's_order": {"agree": 2, "disagree": 0, "too_close_to_tell": 1}}, "PBEsol against r²SCAN": {"on_each_member's_sign": {"agree": 3, "disagree": 0}, "on_each_pair's_order": {"agree": 2, "disagree": 0, "too_close_to_tell": 1}, "mean_difference": 0.833, "mean_absolute_difference_as_percent_of_the_mean_size": 4.8, "mean_absolute_difference_in_changes_between_members_as_percent_of_their_mean_size": 17.8}, "RPBE against r²SCAN": {"on_each_member's_sign": {"agree": 3, "disagree": 0}, "on_each_pair's_order": {"agree": 2, "disagree": 0, "too_close_to_tell": 1}, "mean_difference": -2.43, "mean_absolute_difference_as_percent_of_the_mean_size": 14.0, "mean_absolute_difference_in_changes_between_members_as_percent_of_their_mean_size": 6.7}}}, {"quantity": "its change from that of the clean boundary, in per cent", "methods_and_checks": ["Plane-wave PAW DFT in VASP 6.6.1 (our patched build, which its runs name), at 0 K, without vibrations or spin–orbit coupling. A periodic bicrystal is stretched along its boundaries' normal, with its width held at the bulk's and no shear strain, and its atoms are relaxed at each step. The strength is the highest normal stress on that path. r²SCAN, PBEsol and RPBE each have a path of their own, on their own lattice and with their own random shaking. The cell is too small for a crack or a dislocation to start locally, so this is an ideal strength, far above a real one. In our tests, other shaking and a finer k-mesh changed 15 strengths of six boundaries by a median 2%, but one by over 10% (Cu with Bi), and moved Cu's stresses before the peak by up to 9% of its strength, and Al's by about 5%. Merely rerunning an Ir boundary that rearranges changed its strength by up to 12%. Doubling the cell's narrow side lowered the strength of Mo's Σ5 (310) by 11%, and made the Σ3 (111) of Mo and W give way sooner too, but didn't change that of NiAl's Σ5 (310). A second code, our DFT code, with the unstretched cell's height and shear relaxed, gave seven r²SCAN strengths from 5% lower to 0.5% higher. Guests' effects on this strength in compounds have no lab check."], "members": [{"member": "B as an interstitial", "r²SCAN": 1.0, "PBEsol": 0.0, "RPBE": 0.5}, {"member": "Zr in place of Al", "r²SCAN": -0.8, "PBEsol": -2.6, "RPBE": -0.6}, {"member": "Zr in place of Ni", "note": "In r²SCAN, PBEsol and RPBE, the boundary with Zr gave way in part before its highest stress, so that is a rearranged structure's, and may depend much on the steps and the shaking.", "r²SCAN": -22.8, "PBEsol": -25.9, "RPBE": -25.3}], "agreement": {"margin": 10.0, "all methods": {"on_each_member's_sign": {"agree": 1, "disagree": 0, "too_close_to_tell": 2}, "on_each_pair's_order": {"agree": 2, "disagree": 0, "too_close_to_tell": 1}}, "PBEsol against r²SCAN": {"on_each_member's_sign": {"agree": 1, "disagree": 0, "too_close_to_tell": 2}, "on_each_pair's_order": {"agree": 2, "disagree": 0, "too_close_to_tell": 1}, "mean_difference": -1.97, "mean_absolute_difference_as_percent_of_the_mean_size": null, "mean_absolute_difference_in_changes_between_members_as_percent_of_their_mean_size": 8.8}, "RPBE against r²SCAN": {"on_each_member's_sign": {"agree": 1, "disagree": 0, "too_close_to_tell": 2}, "on_each_pair's_order": {"agree": 2, "disagree": 0, "too_close_to_tell": 1}, "mean_difference": -0.933, "mean_absolute_difference_as_percent_of_the_mean_size": null, "mean_absolute_difference_in_changes_between_members_as_percent_of_their_mean_size": 11.3}}}]}